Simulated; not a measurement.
{"formula": "Y5O4(TeO3)2Br3", "space_group": "C2/m", "property": "effective masses", "method": {"name": "r²SCAN without spin–orbit coupling or phonons, as the bare bands' conductivity masses, averaged over each edge's carriers at 300 K", "program": "The DFT code and BoltzTraP2 26.3.1", "known_error": "We have no test on bands as narrow as its holes', whose masses depend strongly on the functional, and whose real carriers often hop as small polarons, while in our tests the electrons' masses of 12 semiconductors were 8% off HSE06's."}, "notes": ["A carrier's mass is the harmonic mean over directions.", "The distance to the next band is the least at one k-point, among the states within 0.1 eV of the edge.", "Spin–orbit coupling on its heavy atoms can change the masses markedly.", "Coordinates of k are in the reciprocal axes of the conventional cell.", "The remaining notes are on the crystal's structure and ground state.", "The gap in r²SCAN is typically 20 to 30% too narrow, by our tests.", "With spin–orbit coupling a gap in r²SCAN is usually too narrow, so it needn't be nearer the real one than the gap without."], "caution": "Some of these results are doubtful; see the notes after them.", "values": {"electron_mass_mₑ": 1.1, "electron_masses_by_direction_mₑ": {"along b": 0.48, "at 2° from the normal to the ab plane": 1.4, "at 2° from a": 21}, "electron_density_of_states_mass_mₑ": 2.4, "effective_density_of_conduction_states_at_300_K_per_cm3": 9.4e+19, "conduction_bottom_at": "near k = (0.07, 0.51, 0.49)", "distance_to_the_next_conduction_band_eV": 0.6, "hole_mass_mₑ": 3.9, "hole_masses_by_direction_mₑ": {"along b": 2.3, "at 13° from a": 5.1, "at 13° from the normal to the ab plane": 6.5}, "hole_density_of_states_mass_mₑ": 8.1, "effective_density_of_valence_states_at_300_K_per_cm3": 5.7e+20, "valence_top_at": "Γ", "distance_to_the_next_valence_band_eV": 0.0}, "structure": {"cell": {"a": 12.251, "b": 5.538, "c": 10.281, "beta": 91.7}, "sites": [["Y", "2a", 0, 0, 0], ["Y", "4i", 0.2917, 0, 0.0964], ["Y", "4i", 0.3972, 0, 0.7844], ["Te", "4i", 0.0819, 0, 0.6818], ["Br", "2d", 0, 0.5, 0.5], ["Br", "4i", 0.1781, 0, 0.3549], ["O", "4i", 0.226, 0, 0.7345], ["O", "8j", 0.0487, 0.2451, 0.8051], ["O", "8j", 0.1458, 0.2515, 0.0548]], "relaxed_in": "r²SCAN", "starting_structure": "a guess, made by putting other elements into another crystal's structure, and relaxing or resizing it with learned potentials"}, "ground_state": {"method": "r²SCAN", "program": "dft", "energy_above_hull_meV_per_atom": 0, "magnetic_order": "none"}, "notes_on_the_results": {"notes": ["HSE06 puts the conduction bottom near k = (0, 0.5, 0.5), so the electrons' masses may differ from these.", "HSE06 puts the valence top near k = (0, 0.6, 0), so the holes' masses may differ from these."]}, "run_times": {"this_property": ["r²SCAN single point with band energies, 5 runs (20 atoms, 30 k-points): from 12 s (bands at 261 k-points) to 49 s (bands at 320 k-points) on 16 vCPUs, summing to 2.2 min.", "r²SCAN single point with band energies (20 atoms, 30 k-points, bands at 2 k-points): 12 s on 4 vCPUs (Intel Xeon).", "BoltzTraP2, band interpolation and Boltzmann transport (20 atoms, 9 bands, 563 irreducible k-points): 6 s on 4 vCPUs (Intel Xeon).", "Together these used 37 vCPU-minutes."]}}